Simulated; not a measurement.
{"material": "F-43m TiNiSn(110) on I-42d AgInSe₂(110)", "family": "junctions of semiconductors and insulators", "design": {"substrate": "AgInSe2", "film": "TiNiSn", "fit": 1}, "method": "One abrupt interface between two stoichiometric slabs in vacuum, at 0 K, with the film strained to the substrate. Indices are on the axes of each space group's standard setting. Each crystal was relaxed beforehand in r²SCAN+rVV10 in VASP. The learned potential PET-MAD ranked its faces and endings, and with D3 chose the arrangement, and but for magnetic metals and some other magnets set the film's thinning and inner displacements and each slab's far face, which DFT holds as they are. r²SCAN+rVV10 in our DFT code (PAW, 480 eV, dipole correction) relaxed up to 6 Å on each side of the interface, and the same atoms of each slab alone, for up to three pairs of endings. The values are those of the pair with the highest work of separation less the cost of its two cuts, which is the potential's less what the bare slabs gain in DFT. Band edges are those of the unstrained bulk crystals in HSE06, plus any spin–orbit shift from r²SCAN in VASP, lined up by the atoms' potentials in each slab's middle, and followed to the interface along any field there.", "check_against_measurements": {"summary": "The valence offsets were compared with published measurements on 103 pairs, whatever face was measured, and the conduction offsets on 40, many of them derived from measured gaps. They were 0.91 and 0.93 eV off (root mean square). Half of the valence offsets were within 0.38 eV, but 19 missed by over 1 eV, and the worst by 3.9 eV. Sorted afterwards, those with a face that is said to be made neutral by a partly filled plane, or with a warning of a field, did no better than predicting no change, and those with a gap of over 6 eV were about 1.2 eV off. The work and the dipole are unchecked. About a fifth of the library was added after this comparison: most of its magnets, ordered alloys and semimetals, every crystal of over 24 atoms, and those with Pr, Nd or a noble gas.", "properties": {"valence offset": {"bar": "missed, with a mean error in a change of 0.92 eV, against a bar of 0.35 and 1.76 for predicting no change", "least_change_taken_as_resolved": "0.95 eV"}, "conduction offset": {"bar": "missed, with a mean error in a change of 0.70 eV, against a bar of 0.35 and 1.42 for predicting no change", "least_change_taken_as_resolved": "0.95 eV"}}}, "known_limit": "Our DFT code often warns that a k-mesh, which is shifted off Γ, lacks the crystal's symmetry. For 107 bulk crystals with that warning, the HSE06 gaps were within 0.1 eV of VASP's. Its effect on the slabs is untested.", "warnings": ["Nothing tests how far the two crystals would react in time, or whether this interface could be grown. Other faces, endings or oxygen contents can give very different values."], "caution": "Some of these results are doubtful; see the notes after them.", "substrate": {"formula": "AgInSe2", "space_group": "I-42d", "lattice_lengths_A": [6.128, 6.128, 11.779], "face": "(110)", "cells_in_the_ending": 1, "outer_planes_before_relaxing": "AgInSe₂, AgInSe₂ at 2.2 Å", "on_the_relaxed_bare_face": "each element's outermost atom lies at a depth of 0.0 Å for Se, 1.1 Å for In and 1.2 Å for Ag", "hse06_gap_eV": 0.88, "r2scan_rvv10_gap_without_spin_orbit_coupling_eV": 0.36, "spin_orbit_coupling_included": true, "bare_ionisation_energy_eV": 5.92, "bare_electron_affinity_eV": 5.03}, "film": {"formula": "TiNiSn", "space_group": "F-43m", "lattice_lengths_A": [5.893, 5.893, 5.893], "face": "(110)", "cells_in_the_ending": 1, "outer_planes_before_relaxing": "TiNiSn, TiNiSn at 2.1 Å", "on_the_relaxed_bare_face": "each element's outermost atom lies at a depth of 0.0 Å for Sn, 0.3 Å for Ni and 0.3 Å for Ti", "note": "The lattice lengths are the unstrained crystal's, and the bare levels the strained film's.", "hse06_gap_eV": 0.6, "r2scan_rvv10_gap_without_spin_orbit_coupling_eV": 0.54, "spin_orbit_coupling_included": true, "bare_ionisation_energy_eV": 4.9, "bare_electron_affinity_eV": 4.3}, "fit": "2 cells of TiNiSn(110) on 1 of AgInSe₂(110), with [1-12] along [1-11], in 51.0 Å² and 110 atoms; the film is strained by +4.0% and −0.1% in the plane and −1.5% along its normal", "values": {"valence_offset_eV": 0.55, "conduction_offset_eV": 0.26, "work_of_separation_J_per_m2": 2.09, "shortest_distance_across_A": 2.32, "interface_dipole_eV": -0.47, "alignment": "staggered (type II), with the lower conduction edge in AgInSe₂ and the higher valence edge in TiNiSn"}, "standard_errors": {"valence_offset_eV": 0.2, "conduction_offset_eV": 0.2, "interface_dipole_eV": 0.2}, "definitions": {"valence_offset_eV": "The film's valence edge less the substrate's.", "conduction_offset_eV": "The film's conduction edge less the substrate's.", "work_of_separation_J_per_m2": "The energy to part the interface into two relaxed slabs, with the film still strained.", "shortest_distance_across_A": "The shortest distance between an atom of the substrate and one of the film.", "interface_dipole_eV": "How far joining raises the film's levels against the substrate's, from where a common vacuum level puts them.", "standard_errors": "Rough allowances for tied endings, a field in a slab, charge in r²SCAN's bands or a semimetal's gap on the k-mesh. They aren't statistical, and leave out the method's own error."}, "search": ["the learned potential PET-MAD, with D3's dispersion, relaxed 32 placings, and has a work of separation of 2.05 J/m² for this one", "AgInSe₂ ends, before relaxing and in one cell of its face, in AgInSe₂, AgInSe₂ at 2.2 Å", "TiNiSn ends, before relaxing and in one cell of its face, in TiNiSn, TiNiSn at 2.1 Å"], "other_endings": [], "bonding": "shortest distance across 2.32 Å (Ni–Se, the film's atom first); contacts within 1.17 times their covalent radii and 0.7 Å of both atoms' shortest: Ni–Se 3.9 per nm² at 2.32–2.38 Å, Ti–Se 5.9 per nm² at 2.60–2.81 Å, Ni–In 2.0 per nm² at 2.64 Å, Sn–Ag 2.0 per nm² at 2.70 Å, Sn–In 3.9 per nm² at 2.81–3.02 Å, Ti–Ag 2.0 per nm² at 2.88 Å", "structure": {"cell_A": [[7.312, 0.0, 0.0], [-2.176, 6.981, 0.0], [0.0, 0.0, 60.48]], "symbols": "Se Ag In Se Se Ag In Se Se Ag In Se Se Ag In Se Se Ag In Se Se Ag In Se Se Ag In Se Se Ag In Se Se Ag In Se Se Ag In Se Se Ag In Se Ti Ni Sn Ti Ni Sn Ti Ni Sn Ti Ni Sn Ti Ni Sn Ti Ni Sn Ti Ni Sn Ti Ni Sn Ti Ni Sn Ti Ni Sn Ti Ni Sn Ti Ni Sn Ti Ni Sn Ti Ni Sn Ti Ni Sn Ti Ni Sn Ti Ni Sn Ti Ni Sn Ti Ni Sn Ti Ni Sn Ti Ni Sn Ti Ni Sn", "substrate_atoms": 44, "positions_from_the_learned_potential_A": [[2.7, 6.18, 7.9], [2.33, 3.94, 9.07], [6.84, 0.23, 9.03], [0.02, 2.69, 8.44], [-0.86, 6.19, 10.57], [1.83, 6.79, 10.27], [-1.11, 3.61, 10.58], [3.83, 2.53, 10.65], [0.09, 2.65, 12.7], [7.29, 0.0, 12.72], [2.56, 3.46, 12.72], [2.64, 6.07, 12.71], [3.74, 2.6, 14.86], [6.22, 3.49, 14.89], [3.66, 0.0, 14.89], [-0.98, 6.13, 14.91], [2.68, 6.13, 17.03], [2.57, 3.49, 17.05], [7.31, 0.0, 17.05], [0.08, 2.6, 17.07], [-1.0, 6.09, 19.2], [3.66, 0.0, 19.22], [6.22, 3.49, 19.22], [3.77, 2.64, 19.24], [0.11, 2.64, 21.36], [7.31, 0.0, 21.39], [2.57, 3.49, 21.39], [2.65, 6.09, 21.41], [3.74, 2.6, 23.53], [6.22, 3.49, 23.55], [3.66, 0.0, 23.55], [-0.98, 6.13, 23.57], [2.61, 6.27, 25.8], [2.53, 3.67, 25.56], [5.1, 6.96, 25.67], [0.14, 2.58, 25.74], [-0.94, 6.04, 27.75], [3.67, 0.28, 28.04], [6.18, 3.41, 27.8], [3.65, 2.86, 27.85], [-0.47, 2.26, 30.17], [4.86, 6.62, 29.75], [3.7, 3.95, 30.23], [1.68, 5.67, 30.17], [0.45, 3.84, 52.32], [0.57, 6.44, 52.36], [2.88, 2.05, 52.58], [1.63, 0.28, 50.47], [1.69, 2.92, 50.43], [6.59, 2.01, 50.4], [0.54, 3.78, 48.37], [0.61, 6.41, 48.38], [2.93, 2.02, 48.39], [1.61, 0.29, 46.34], [1.7, 2.92, 46.34], [6.58, 2.02, 46.34], [0.53, 3.78, 44.29], [0.61, 6.41, 44.29], [2.92, 2.02, 44.29], [1.61, 0.29, 42.24], [1.7, 2.92, 42.24], [6.58, 2.02, 42.24], [0.53, 3.78, 40.19], [0.61, 6.41, 40.19], [2.92, 2.02, 40.19], [1.61, 0.29, 38.13], [1.7, 2.92, 38.13], [6.58, 2.02, 38.13], [0.53, 3.77, 36.1], [0.61, 6.41, 36.1], [2.92, 2.02, 36.1], [1.62, 0.29, 34.08], [1.71, 2.92, 34.04], [6.59, 2.02, 34.02], [0.66, 3.79, 31.93], [0.65, 6.39, 32.11], [2.92, 1.92, 32.05], [5.19, 0.35, 52.32], [5.32, 2.95, 52.36], [5.45, 5.54, 52.58], [4.2, 3.78, 50.47], [4.26, 6.41, 50.43], [1.85, 5.5, 50.4], [5.28, 0.29, 48.37], [5.35, 2.92, 48.38], [5.49, 5.51, 48.39], [4.18, 3.78, 46.34], [4.27, 6.41, 46.34], [1.83, 5.51, 46.34], [5.27, 0.29, 44.29], [5.35, 2.92, 44.29], [5.49, 5.51, 44.29], [4.18, 3.78, 42.24], [4.27, 6.41, 42.24], [1.83, 5.51, 42.24], [5.27, 0.29, 40.19], [5.35, 2.92, 40.19], [5.49, 5.51, 40.19], [4.18, 3.78, 38.13], [4.27, 6.41, 38.13], [1.83, 5.51, 38.13], [5.29, 0.3, 36.09], [5.36, 2.92, 36.07], [5.48, 5.51, 36.09], [4.2, 3.75, 34.06], [4.26, 6.41, 34.02], [1.86, 5.49, 34.11], [5.27, 0.24, 31.96], [5.37, 2.85, 31.94], [5.6, 5.45, 32.09]], "relaxed_positions_A": [[2.7, 6.18, 7.9], [2.33, 3.94, 9.07], [6.84, 0.23, 9.03], [0.02, 2.69, 8.44], [-0.86, 6.19, 10.57], [1.83, 6.79, 10.27], [-1.11, 3.61, 10.58], [3.83, 2.53, 10.65], [0.09, 2.65, 12.7], [7.29, 0.0, 12.72], [2.56, 3.46, 12.72], [2.64, 6.07, 12.71], [3.74, 2.6, 14.86], [6.22, 3.49, 14.89], [3.66, 0.0, 14.89], [-0.98, 6.13, 14.91], [2.68, 6.13, 17.03], [2.57, 3.49, 17.05], [7.31, 0.0, 17.05], [0.08, 2.6, 17.07], [-1.0, 6.09, 19.2], [3.66, 0.0, 19.22], [6.22, 3.49, 19.22], [3.77, 2.64, 19.24], [0.11, 2.64, 21.36], [7.31, 0.0, 21.39], [2.57, 3.49, 21.39], [2.65, 6.09, 21.41], [3.74, 2.6, 23.53], [6.22, 3.49, 23.55], [3.66, 0.0, 23.55], [-0.98, 6.13, 23.57], [2.62, 6.24, 25.77], [2.57, 3.63, 25.63], [5.11, 6.98, 25.68], [0.12, 2.59, 25.72], [-0.95, 6.03, 27.72], [3.67, 0.26, 27.98], [6.16, 3.39, 27.83], [3.62, 2.85, 27.92], [-0.49, 2.28, 30.17], [4.92, 6.63, 29.77], [3.69, 3.97, 30.32], [1.71, 5.74, 30.18], [0.47, 3.83, 52.36], [0.59, 6.43, 52.4], [2.9, 2.04, 52.63], [1.65, 0.27, 50.51], [1.71, 2.91, 50.47], [6.61, 2.0, 50.44], [0.55, 3.77, 48.41], [0.63, 6.4, 48.42], [2.94, 2.0, 48.43], [1.63, 0.28, 46.38], [1.72, 2.91, 46.38], [6.59, 2.01, 46.38], [0.54, 3.77, 44.33], [0.63, 6.4, 44.33], [2.94, 2.01, 44.33], [1.63, 0.28, 42.28], [1.72, 2.91, 42.28], [6.59, 2.01, 42.28], [0.54, 3.77, 40.23], [0.63, 6.4, 40.23], [2.94, 2.01, 40.23], [1.63, 0.28, 38.18], [1.72, 2.91, 38.18], [6.59, 2.01, 38.17], [0.54, 3.76, 36.13], [0.62, 6.4, 36.14], [2.94, 2.01, 36.13], [1.65, 0.28, 34.1], [1.72, 2.92, 34.08], [6.61, 2.01, 34.04], [0.71, 3.77, 31.93], [0.66, 6.36, 32.16], [2.9, 1.9, 32.06], [5.21, 0.34, 52.36], [5.33, 2.94, 52.4], [5.47, 5.53, 52.63], [4.21, 3.76, 50.51], [4.28, 6.4, 50.47], [1.87, 5.49, 50.44], [5.3, 0.28, 48.41], [5.37, 2.91, 48.42], [5.51, 5.5, 48.43], [4.2, 3.77, 46.38], [4.28, 6.4, 46.38], [1.85, 5.5, 46.38], [5.29, 0.28, 44.33], [5.37, 2.91, 44.33], [5.51, 5.5, 44.33], [4.2, 3.77, 42.28], [4.28, 6.4, 42.28], [1.85, 5.5, 42.28], [5.29, 0.28, 40.23], [5.37, 2.91, 40.23], [5.51, 5.5, 40.23], [4.2, 3.77, 38.18], [4.28, 6.4, 38.18], [1.85, 5.5, 38.17], [5.3, 0.29, 36.12], [5.38, 2.9, 36.11], [5.49, 5.49, 36.12], [4.21, 3.73, 34.05], [4.28, 6.41, 34.05], [1.88, 5.49, 34.13], [5.32, 0.22, 31.96], [5.39, 2.85, 31.99], [5.61, 5.46, 32.11]], "largest_force_eV_per_A": 0.032}, "notes_on_the_results": {"warnings": ["Alone, the slab of TiNiSn has states deep in its gap, as a face that isn't fully reconstructed does. Its bare levels, the dipole and the work may therefore be far from a real surface's, and so may the line-up where the crystals hardly bond.", "In r²SCAN's narrower gaps the two crystals' bands overlap, so charge that passes between them may make the offsets too small.", "The joined cell has rearranged, moving an atom of In in AgInSe₂ by 1.2 Å, and another search could end elsewhere."]}, "run_times": ["structure search with the learned potential PET-MAD and D3 (110 atoms): 220 s on 16 vCPUs (AMD EPYC).", "r²SCAN+rVV10 potentials and edges of a bulk crystal in our DFT code, 2 runs (3 to 8 atoms): 7 s each on 16 vCPUs (AMD EPYC).", "HSE06 band edges of a bulk crystal in our DFT code, 2 runs (3 to 8 atoms): 9 to 14 s each on 16 vCPUs (AMD EPYC, Intel Xeon).", "r²SCAN+rVV10 relaxation of a slab in our DFT code, 3 runs (44 to 110 atoms): 32 to 276 s each on 16 vCPUs (AMD EPYC, Intel Xeon).", "r²SCAN+rVV10 single point of a slab in our DFT code, 3 runs (44 to 110 atoms): 69 to 388 s each on 16 vCPUs (AMD EPYC, Intel Xeon)."]}